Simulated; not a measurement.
{"formula": "PtIn8O8", "space_group": "Fm-3m", "property": "Bader charges", "method": {"name": "r²SCAN, with Bader's analysis of the density", "program": "our DFT code", "known_error": "In our tests on over 100 crystals, our DFT code's and VASP's mean charges of an element differed by 0.01 e in the median, and by about 0.3 e at most, in perchlorates, where our DFT code's match a calculation with all the electrons."}, "notes": ["Sites are numbered by element in the order of the structure's list, and are given only where an element's atoms differ by 0.05 e or more.", "A Bader charge is not an oxidation state: in a salt it's usually smaller, and in an alloy it also counts how the atoms share the space.", "Our own script averages the atoms' charges, and gives any maximum of the density on a bond between two like atoms of a non-metal or metalloid to those atoms.", "The values leave out spin–orbit coupling.", "The remaining notes are on the crystal's structure and ground state.", "The gap of an oxide of Zn, Cd, In or tetravalent Sn in r²SCAN is often half the real one."], "structure": {"cell": {"a": 10.257}, "sites": [["Pt", "4a", 0, 0, 0], ["In", "8c", 0.25, 0.25, 0.25], ["In", "24e", 0.2559, 0, 0], ["O", "32f", 0.3662, 0.3662, 0.3662]], "relaxed_in": "r²SCAN", "starting_structure": "a guess, made by putting other elements into another crystal's structure, and relaxing or resizing it with learned potentials"}, "values": {"mean_charges_e": {"Pt": -1.43, "In": 1.48, "O": -1.3}, "charges_of_unlike_sites_e": {"In1": 1.83, "In2": 1.36}, "mean_basin_volumes_Å3": {"Pt": 27.6, "In": 16.4, "O": 13.8}}, "ground_state": {"method": "r²SCAN", "program": "our DFT code", "energy_above_hull_meV_per_atom": 0, "magnetic_order": "none"}, "run_times": {"this_property": ["Our DFT code, r²SCAN single point with Bader charges (17 atoms, 5×5×5 k-mesh): 15 s on 4 vCPUs (AMD EPYC)."]}}